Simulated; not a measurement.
{"formula": "Cs2HgF6", "space_group": "P6_3mc", "property": "effective masses", "method": {"name": "r²SCAN without spin–orbit coupling or phonons, as the bare bands' conductivity masses, averaged over each edge's carriers at 300 K", "program": "The DFT code and BoltzTraP2 26.3.1"}, "notes": ["A carrier's mass is the harmonic mean over directions.", "The distance to the next band is the least at one k-point, among the states within 0.1 eV of the edge.", "The masses are averaged over magnetic domains.", "Spin–orbit coupling on its heavy atoms can change the masses markedly.", "The moments are held in their order, which a real crystal may have lost at 300 K. Another order, even of nearly the same energy, can halve or double a heavy mass.", "Values are capped at 50 mₑ. A heavier mass is only rough, and the interpolation's noise can make it far too light.", "The remaining notes are on the crystal's structure and ground state.", "The gap of a halide in r²SCAN is typically 25 to 35% too narrow, by our tests.", "r²SCAN can choose the wrong magnetic order, or give one to a crystal that really has none."], "caution": "Some of these results are doubtful; see the notes after them.", "values": {"electron_mass_mₑ": 19, "electron_masses_by_direction_mₑ": {"in the ab plane": 13, "along c": "over 50"}, "electron_density_of_states_mass_mₑ": 20, "effective_density_of_conduction_states_at_300_K_per_cm3": 2.2e+21, "distance_to_the_next_conduction_band_of_its_spin_eV": 0.0, "hole_mass_mₑ": 33, "hole_masses_by_direction_mₑ": {"in the ab plane": 23, "along c": "over 50"}, "hole_density_of_states_mass_mₑ": 18, "effective_density_of_valence_states_at_300_K_per_cm3": 2e+21, "distance_to_the_next_valence_band_of_its_spin_eV": 0.0}, "structure": {"cell": {"a": 6.415, "c": 10.229}, "sites": [["Cs", "2a", 0, 0, 0], ["Cs", "2b", "1/3", "2/3", 0.2304], ["Hg", "2b", "1/3", "2/3", 0.8448], ["F", "6c", 0.174, 0.826, 0.7378], ["F", "6c", 0.4848, 0.5152, 0.9643]], "relaxed_in": "r²SCAN", "starting_structure": "a guess, made by putting other elements into another crystal's structure, and relaxing or resizing it with learned potentials"}, "ground_state": {"method": "r²SCAN", "program": "dft", "energy_above_hull_meV_per_atom": 0, "magnetic_order": "antiferromagnetic"}, "notes_on_the_results": {"notes": ["Electrons: 13.3 mₑ in the ab plane and 170 along c, with a harmonic mean of 19.3. Their density-of-states mass, with all bands and valleys, is 19.6 mₑ. Two bands of one spin meet at the edge, to within 5 meV.", "Holes: 23.3 mₑ in the ab plane and 160 along c, with a harmonic mean of 32.6. Their density-of-states mass, with all bands and valleys, is 18.3 mₑ. At the edge's own wavevector, the next band of its spin lies 0.02 eV lower. Among the states within 0.1 eV of the edge, that vertical distance falls to zero.", "The gap of these bands, 1.28 eV, is well under HSE06's, 2.62, so their edges may be other states than the real ones, or have other shapes.", "The magnetic cell is twice as large as the crystal's primitive cell. That folds the bands, so the next band can be the same one, brought from another wavevector.", "The remaining notes are on the crystal's structure and ground state.", "Learned potentials relaxed some other structures of this formula and put them higher, and DFT didn't calculate them, so one may still be lower."], "on_the_method": {"known_error": "We have no test on magnets or on bands as narrow as its electrons' and holes', whose masses depend strongly on the functional, and whose real carriers often hop as small polarons."}}, "run_times": {"this_property": ["r²SCAN single point with band energies, 7 runs (36 atoms, 72 k-points, spin-polarised): from 27 s (bands at 2 k-points) to 8.0 min (bands at 160 k-points) on 16 vCPUs, summing to 30 min.", "BoltzTraP2, band interpolation and Boltzmann transport (36 atoms, 16 bands, 88 irreducible k-points): 3 s on 4 vCPUs (AMD EPYC).", "Together these used 8.0 vCPU-hours."]}}